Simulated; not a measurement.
{"material": "P6₃/mmc Zr(10-10) on Cmc2₁ Si₂N₂O(110)", "family": "metals on semiconductors and insulators", "design": {"substrate": "Si2N2O", "film": "Zr", "fit": 1}, "method": "One abrupt interface between two stoichiometric slabs in vacuum, at 0 K, with the film strained to the substrate. Indices are on the axes of each space group's standard setting. Each crystal was relaxed beforehand in r²SCAN+rVV10 in VASP. The learned potential PET-MAD ranked its faces and endings, and with D3 chose the arrangement, and but for magnetic metals and some other magnets set the film's thinning and inner displacements and each slab's far face, which DFT holds as they are. r²SCAN+rVV10 in our DFT code (PAW, 480 eV, dipole correction) relaxed up to 6 Å on each side of the interface, and the same atoms of each slab alone, for up to three pairs of endings. The values are those of the pair with the highest work of separation less the cost of its two cuts, which is the potential's less what the bare slabs gain in DFT. Band edges are those of the unstrained bulk crystals in HSE06, plus any spin–orbit shift from r²SCAN in VASP, lined up by the atoms' potentials in each slab's middle, and followed to the interface along any field there.", "check_against_measurements": {"summary": "The barriers were compared with published measurements on 249 pairs, whatever face was measured and with a pair's two barriers related by its measured gap, and were 0.45 eV off for electrons and 0.53 for holes (root mean square), with the largest misses on wide gaps. Their differences between two substrates under one metal beat predicting none, though for electrons only narrowly without the gaps of over 5 eV, but those between two metals on one substrate didn't: they were 0.44 eV off against 0.38, though 70% of those measured at 0.2 eV or more had the right sign. The works were compared with those of 62 pairs, mostly from liquid drops on ceramics or glass and then raised by 28% (the median by which the solid metals' calculated surface energies exceed their liquids' measured surface tensions), and were 0.76 J/m² too high on average, most of all on nitrides, SiC and diamond, and their differences were worse than predicting none (1.04 against 0.54 J/m²). The dipole is unchecked. Where two metals' barriers were calculated to differ by 0.65 eV or more, the measured difference was typically a third of that, so a ranking of metals is the calculation's, and may not hold in real contacts. The 25 electron barriers that were calculated at 0.6 eV or less, with 1.5 eV or more for holes, were 0.5 eV too low on average. About a fifth of the library was added after this comparison: most of its magnets, ordered alloys and semimetals, every crystal of over 24 atoms, and those with Pr, Nd or a noble gas. Eleven electron barriers with those metals, seven of them Cr's, were then 0.77 eV off, or 0.43 without Cr on BN, which was 2.2 eV too low. Three more were stopped unfinished.", "properties": {"electron barrier": {"bar": "missed, with an error in a change of substrate of 0.63 eV, against a bar of 0.40 and 1.31 for predicting no change", "least_change_taken_as_resolved": "0.65 eV"}, "hole barrier": {"bar": "missed, with an error in a change of substrate of 0.80 eV, against a bar of 0.40 and 1.71 for predicting no change", "least_change_taken_as_resolved": "0.8 eV"}}, "failed": {"a barrier's change between two metals on one substrate": "an error of 0.44 eV, against a bar of 0.40 and 0.38 for predicting no change", "work of separation": "an error in a change of 1.04 J/m², against a bar of 0.45 and 0.54 for predicting no change"}}, "known_limit": "Against measurements of liquid metals on crystals with a gap, this method's works of separation did worse than predicting no change. They are those of ideal, clean faces, and can be many times the measured ones, above all on diamond, SiC and nitrides.", "warnings": ["Nothing tests how far the two crystals would react in time, or whether this interface could be grown. Other faces, endings or oxygen contents can give very different values."], "caution": "Some of these results are doubtful; see the notes after them.", "substrate": {"formula": "Si2N2O", "space_group": "Cmc2_1", "lattice_lengths_A": [8.874, 5.489, 4.849], "face": "(110)", "cells_in_the_ending": 1, "outer_planes_before_relaxing": "SiN, O at 0.6 Å, N at 1.2 Å, Si₂ at 1.6 Å", "on_the_relaxed_bare_face": "each element's outermost atom lies at a depth of 0.0 Å for N, 0.4 Å for Si and 0.5 Å for O", "hse06_gap_eV": 6.65, "r2scan_rvv10_gap_without_spin_orbit_coupling_eV": 5.54, "spin_orbit_coupling_included": false, "bare_ionisation_energy_eV": 7.83, "bare_electron_affinity_eV": 1.18}, "film": {"formula": "Zr", "space_group": "P6_3/mmc", "lattice_lengths_A": [3.236, 3.236, 5.14], "face": "(10-10)", "cells_in_the_ending": 1, "outer_planes_before_relaxing": "Zr, Zr at 0.9 Å, Zr at 2.8 Å", "note": "The lattice lengths are the unstrained crystal's, and the bare levels the strained film's.", "bare_work_function_eV": 3.84}, "fit": "3 cells of Zr(10-10) on 2 of Si₂N₂O(110), with [0001] along [1-10], in 50.6 Å² and 110 atoms; the film is strained by +1.5% and −0.1% in the plane and −0.3% along its normal", "values": {"electron_barrier_eV": 3.22, "hole_barrier_eV": 3.43, "work_of_separation_J_per_m2": 3.14, "shortest_distance_across_A": 2.13, "interface_dipole_eV": -0.56}, "standard_errors": {}, "definitions": {"electron_barrier_eV": "The substrate's conduction edge less the Fermi level.", "hole_barrier_eV": "The Fermi level less the substrate's valence edge.", "work_of_separation_J_per_m2": "The energy to part the interface into two relaxed slabs, with the film still strained.", "shortest_distance_across_A": "The shortest distance between an atom of the substrate and one of the film.", "interface_dipole_eV": "How far joining raises the film's levels against the substrate's, from where a common vacuum level puts them."}, "search": ["the learned potential PET-MAD, with D3's dispersion, relaxed 32 placings, and has a work of separation of 3.19 J/m² for this one", "Si₂N₂O ends, before relaxing and in one cell of its face, in SiN, O at 0.6 Å, N at 1.2 Å, Si₂ at 1.6 Å", "Zr ends, before relaxing and in one cell of its face, in Zr, Zr at 0.9 Å, Zr at 2.8 Å"], "other_endings": [], "bonding": "shortest distance across 2.13 Å (Zr–O, the film's atom first); contacts within 1.17 times their covalent radii and 0.7 Å of both atoms' shortest: Zr–O 5.9 per nm² at 2.13–2.34 Å, Zr–N 7.9 per nm² at 2.27–2.42 Å, Zr–Si 9.9 per nm² at 2.51–2.92 Å", "structure": {"cell_A": [[0.0, 5.217, 0.0], [-9.698, 0.0, 0.0], [0.0, 0.0, 44.8]], "symbols": "N Si O N Si Si N O Si N N Si O N Si Si N O Si N N Si O N Si Si N O Si N N Si O N Si Si N O Si N N Si O N Si Si N O Si N N Si O N Si Si N O Si N N Si O N Si Si N O Si N N Si O N Si Si N O Si N Zr Zr Zr Zr Zr Zr Zr Zr Zr Zr Zr Zr Zr Zr Zr Zr Zr Zr Zr Zr Zr Zr Zr Zr Zr Zr Zr Zr Zr Zr", "substrate_atoms": 80, "positions_from_the_learned_potential_A": [[-4.12, 2.26, 7.23], [-2.62, 2.62, 7.64], [-2.03, 4.1, 7.75], [-1.67, 1.46, 8.39], [-9.67, 1.68, 8.63], [-2.42, 0.01, 8.91], [-4.1, 0.19, 9.2], [-4.63, 2.77, 9.86], [-0.0, 4.31, 10.31], [-1.68, 4.71, 10.37], [-4.1, 4.51, 11.85], [-2.43, 4.88, 11.92], [-2.17, 1.17, 12.45], [-1.68, 3.77, 13.01], [-0.0, 4.01, 13.32], [-2.43, 2.33, 13.56], [-4.1, 2.56, 13.88], [-4.59, 5.16, 14.44], [-0.0, 1.45, 14.97], [-1.68, 1.84, 15.04], [-4.1, 1.61, 16.51], [-2.43, 1.99, 16.58], [-2.17, 3.5, 17.11], [-1.68, 0.89, 17.67], [-0.0, 1.12, 17.99], [-2.43, 4.66, 18.23], [-4.1, 4.89, 18.54], [-4.59, 2.27, 19.1], [-0.01, 3.78, 19.62], [-1.68, 4.14, 19.71], [-4.11, 3.97, 21.18], [-2.43, 4.35, 21.25], [-2.2, 0.69, 21.65], [-1.69, 3.3, 22.45], [-9.66, 3.45, 22.6], [-2.42, 1.73, 22.87], [-4.12, 2.0, 23.12], [-4.56, 4.59, 23.82], [-0.15, 1.72, 24.69], [-1.77, 1.09, 24.33], [-8.97, 2.26, 7.23], [-7.47, 2.62, 7.64], [-6.88, 4.1, 7.75], [-6.52, 1.46, 8.39], [-4.82, 1.68, 8.63], [-7.27, 0.01, 8.91], [-8.95, 0.19, 9.2], [-9.48, 2.77, 9.86], [-4.85, 4.31, 10.31], [-6.53, 4.71, 10.37], [-8.95, 4.51, 11.85], [-7.28, 4.88, 11.92], [-7.02, 1.17, 12.45], [-6.52, 3.77, 13.01], [-4.85, 4.01, 13.32], [-7.27, 2.33, 13.56], [-8.95, 2.56, 13.88], [-9.44, 5.16, 14.44], [-4.85, 1.45, 14.97], [-6.52, 1.84, 15.04], [-8.95, 1.61, 16.51], [-7.27, 1.99, 16.58], [-7.02, 3.5, 17.11], [-6.52, 0.89, 17.67], [-4.85, 1.12, 17.99], [-7.27, 4.66, 18.23], [-8.95, 4.89, 18.54], [-9.44, 2.27, 19.1], [-4.85, 3.78, 19.63], [-6.53, 4.16, 19.71], [-8.95, 3.98, 21.15], [-7.28, 4.36, 21.24], [-7.04, 0.67, 21.71], [-6.57, 3.28, 22.41], [-4.87, 3.46, 22.63], [-7.33, 1.76, 22.9], [-9.02, 1.97, 23.13], [-9.24, 4.47, 23.82], [-4.85, 1.0, 24.33], [-6.58, 1.17, 24.34], [-5.88, 2.02, 37.57], [-4.26, 4.63, 36.76], [-4.26, 2.03, 34.94], [-2.64, 4.64, 34.09], [-5.87, 2.02, 32.21], [-4.25, 4.63, 31.28], [-4.31, 2.06, 29.2], [-2.49, 4.55, 28.39], [-6.21, 2.01, 26.53], [-4.27, 4.16, 26.08], [-9.12, 2.02, 37.57], [-7.5, 4.63, 36.76], [-7.49, 2.03, 34.94], [-5.87, 4.64, 34.09], [-9.1, 2.02, 32.21], [-7.49, 4.63, 31.28], [-7.48, 2.04, 29.58], [-6.08, 4.69, 28.35], [-9.14, 2.02, 27.1], [-7.82, 4.81, 25.37], [-2.65, 2.02, 37.57], [-1.03, 4.63, 36.76], [-1.02, 2.03, 34.94], [-9.1, 4.64, 34.09], [-2.64, 2.02, 32.21], [-1.02, 4.63, 31.28], [-1.12, 2.0, 29.48], [-9.12, 4.65, 28.53], [-2.79, 1.65, 26.36], [-1.12, 4.41, 25.43]], "relaxed_positions_A": [[-4.12, 2.26, 7.23], [-2.62, 2.62, 7.64], [-2.03, 4.1, 7.75], [-1.67, 1.46, 8.39], [-9.67, 1.68, 8.63], [-2.42, 0.01, 8.91], [-4.1, 0.19, 9.2], [-4.63, 2.77, 9.86], [-0.0, 4.31, 10.31], [-1.68, 4.71, 10.37], [-4.1, 4.51, 11.85], [-2.43, 4.88, 11.92], [-2.17, 1.17, 12.45], [-1.68, 3.77, 13.01], [-0.0, 4.01, 13.32], [-2.43, 2.33, 13.56], [-4.1, 2.56, 13.88], [-4.59, 5.16, 14.44], [-0.0, 1.45, 14.97], [-1.68, 1.84, 15.04], [-4.1, 1.61, 16.51], [-2.43, 1.99, 16.58], [-2.17, 3.5, 17.11], [-1.68, 0.89, 17.67], [-0.0, 1.12, 17.99], [-2.43, 4.66, 18.23], [-4.1, 4.89, 18.54], [-4.59, 2.27, 19.1], [-0.01, 3.78, 19.62], [-1.69, 4.14, 19.71], [-4.11, 3.97, 21.19], [-2.43, 4.34, 21.26], [-2.16, 0.66, 21.68], [-1.69, 3.27, 22.43], [-9.67, 3.45, 22.61], [-2.42, 1.72, 22.89], [-4.13, 1.95, 23.1], [-4.55, 4.54, 23.84], [-0.13, 1.71, 24.72], [-1.76, 1.12, 24.36], [-8.97, 2.26, 7.23], [-7.47, 2.62, 7.64], [-6.88, 4.1, 7.75], [-6.52, 1.46, 8.39], [-4.82, 1.68, 8.63], [-7.27, 0.01, 8.91], [-8.95, 0.19, 9.2], [-9.48, 2.77, 9.86], [-4.85, 4.31, 10.31], [-6.53, 4.71, 10.37], [-8.95, 4.51, 11.85], [-7.28, 4.88, 11.92], [-7.02, 1.17, 12.45], [-6.52, 3.77, 13.01], [-4.85, 4.01, 13.32], [-7.27, 2.33, 13.56], [-8.95, 2.56, 13.88], [-9.44, 5.16, 14.44], [-4.85, 1.45, 14.97], [-6.52, 1.84, 15.04], [-8.95, 1.61, 16.51], [-7.27, 1.99, 16.58], [-7.02, 3.5, 17.11], [-6.52, 0.89, 17.67], [-4.85, 1.12, 17.99], [-7.27, 4.66, 18.23], [-8.95, 4.89, 18.54], [-9.44, 2.27, 19.1], [-4.85, 3.79, 19.64], [-6.52, 4.16, 19.71], [-8.95, 3.96, 21.15], [-7.28, 4.36, 21.24], [-7.05, 0.68, 21.71], [-6.56, 3.27, 22.41], [-4.86, 3.43, 22.64], [-7.32, 1.75, 22.91], [-9.0, 1.98, 23.16], [-9.28, 4.5, 23.81], [-4.84, 0.96, 24.35], [-6.57, 1.16, 24.34], [-5.95, 2.09, 37.6], [-4.33, 4.7, 36.79], [-4.32, 2.1, 34.98], [-2.7, 4.71, 34.12], [-5.93, 2.09, 32.24], [-4.32, 4.7, 31.31], [-4.38, 2.19, 29.2], [-2.5, 4.64, 28.44], [-6.26, 2.06, 26.56], [-4.25, 4.12, 26.12], [-9.18, 2.09, 37.6], [-7.56, 4.7, 36.79], [-7.55, 2.1, 34.98], [-5.94, 4.71, 34.12], [-9.17, 2.09, 32.24], [-7.55, 4.7, 31.31], [-7.52, 2.15, 29.58], [-6.13, 4.76, 28.37], [-9.18, 2.17, 27.11], [-7.84, 4.8, 25.35], [-2.72, 2.09, 37.6], [-1.1, 4.7, 36.79], [-1.09, 2.1, 34.98], [-9.17, 4.71, 34.12], [-2.7, 2.09, 32.24], [-1.09, 4.7, 31.31], [-1.16, 2.09, 29.52], [-9.17, 4.73, 28.64], [-2.88, 1.66, 26.39], [-1.14, 4.41, 25.45]], "largest_force_eV_per_A": 0.073}, "notes_on_the_results": {"warnings": ["The crystals have begun to react or mix, and the values include that. These atoms have lost at least half of their shortest bonds to their own crystal, and are bonded to the other: 1 O of Si₂N₂O (from Si to Zr)."]}, "run_times": ["structure search with the learned potential PET-MAD and D3 (110 atoms): 368 s on 16 vCPUs (AMD EPYC).", "r²SCAN+rVV10 potentials and edges of a bulk crystal in our DFT code (10 atoms): 12 s on 16 vCPUs (AMD EPYC).", "HSE06 band edges of a bulk crystal in our DFT code (10 atoms): 7 s on 16 vCPUs (AMD EPYC).", "r²SCAN+rVV10 relaxation of a slab in our DFT code, 3 runs (30 to 110 atoms): 51 to 209 s each on 16 vCPUs (AMD EPYC).", "r²SCAN+rVV10 single point of a slab in our DFT code, 3 runs (30 to 110 atoms): 36 to 301 s each on 16 vCPUs (AMD EPYC, Intel Xeon)."]}